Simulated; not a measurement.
{"property": "how strain changes a point defect's energies", "host": "monoclinic ZrO2", "formula": "ZrO2", "defect": "Si on a site of Zr paired with Si on a site of Zr", "symbol": "Si_Zr–Si_Zr", "method": "Plane-wave PAW DFT, in a supercell of 144 sites with one k-point away from Γ, Gaussian smearing of 0.01 eV and no symmetry, at 0 K and without vibrations, dispersion or spin–orbit coupling. Each charge starts from its own lowest site, structure and spin, which a search of many sites, rebonded shapes and random moves had found in r²SCAN and HSE06, without strain and with an older build. HSE06 relaxed the atoms to 0.005 eV/Å without strain, and to 0.01 at each strain of the series. DD-r²SCAN and r²SCAN each moved the atoms again, without strain. Each method has its own lattice and elastic constants, and its cutoff's middle is 510 eV in HSE06, 570 eV in DD-r²SCAN and 570 eV in r²SCAN. DD-r²SCAN is a dielectric-dependent global hybrid on r²SCAN, whose 20.6% of exact exchange is the inverse of r²SCAN's optical permittivity. Each relaxed cell was searched for lower electronic states, with an open shell's net spin held. A strained one starts from the unstrained structure and magnetic order, so another form may come lower under strain. Dipoles come from the stress less the perfect supercell's, averaged over the defect's own symmetry. Charged formation energies have Kumagai and Oba's correction, with r²SCAN's static permittivity and its slope in the strain. Their dipoles take the band edge's own slope, in place of the program's estimated offset.", "known_error": "Against measurements, and as a share of their mean size, HSE06 missed the volumes of 12 dopants in Si, Ge, GaAs and diamond by 20% on average, the pressure shifts of 16 levels in Si, Ge, GaAs and InP by 19%, and the traceless dipoles of 6 defects in Si and diamond by 26%, with every clear sign right. Most of those levels' shifts are largely the band's own. No other host was checked, and so no oxide or nitride.", "definitions": "Strain and stress are positive in tension. The conventional cell's a lies along x and its b in the plane of x and y, and tensors are listed as xx, yy, zz, yz, xz and xy. The elastic dipole is minus the formation energy's slope in the strain, with the atoms' chemical potentials fixed. The relaxation volume is that energy's slope in the pressure, where 1 Å³ is 6.24 meV/GPa. It's the crystal's change of volume at a fixed number of sites. An atom's listed neighbours are only its nearest, and may leave out bonds that are over about a tenth longer. A charged defect's values depend on where its electrons go, and have the Fermi level tied to the valence band's top unless they name the conduction band. Where a strain splits either edge, dipoles and slopes take its mean, while the series takes the highest valence state and the lowest conduction one. Under biaxial strain the crystal is a film on the named plane with a free face, and under uniaxial stress a bar along the named direction with free sides, both by linear elasticity. The values hold only for the printed form and its copies under the host's symmetry. Any form on an unlike site or along an unlike bond wasn't strained, though it can lie close in energy and have slopes of the other sign.", "notes": ["By the search it can also take the charge -2, at which it wasn't strained.", "All the methods share a supercell and k-point that needn't have the host's symmetry. Where an unpaired electron has nearly equal orbitals to choose from, that can pick one or turn the dipole."], "host_crystal": {"space_group": "P2_1/c", "a_b_c_Å": {"HSE06": [5.15, 5.197, 5.323], "DD-r²SCAN": [5.135, 5.199, 5.305], "r²SCAN": [5.153, 5.225, 5.33]}, "β_in_HSE06_degrees": 99.6, "volume_per_atom_Å3": {"HSE06": 11.71, "DD-r²SCAN": 11.65, "r²SCAN": 11.8}, "bulk_modulus_GPa": {"HSE06": 203, "DD-r²SCAN": 185, "r²SCAN": 176}, "elastic_constants_in_HSE06_GPa": {"C11": 344, "C12": 177, "C13": 107, "C15": 45, "C22": 393, "C23": 170, "C25": -6, "C33": 293, "C35": 1, "C44": 87, "C46": -10, "C55": 92, "C66": 130}, "band_gap_eV": {"HSE06": 5.3, "DD-r²SCAN": 6.02, "r²SCAN": 4.15}, "gap_under_pressure_meV_per_GPa": {"HSE06": -3.6, "DD-r²SCAN": 1.9, "r²SCAN": 0.8}, "dipole_to_add_per_unit_charge_for_the_conduction_band_in_HSE06_eV": [0.1, 3.7, -3.5, 0.0, -2.1, 0.0]}, "states": [{"charge": 1, "net_spin_μB": 1, "structure_in_HSE06": {"point_group_within_0.04_Å": "1", "in_words": "One Si has 4 O at 1.63 to 1.65 Å, and lies 0.78 Å from a site of Zr, which in the perfect crystal has 7 neighbours at a mean 2.15 Å. One Si has 6 O at 1.77 to 1.89 Å, and lies 0.34 Å from a site of Zr, which in the perfect crystal has 7 neighbours at a mean 2.15 Å. The host's other largest moves are O by 0.95 Å, O by 0.55 Å, O by 0.46 Å and O by 0.43 Å. The largest moments, in μB, are 0.56 on O and 0.33 on O.", "nearest_atoms_Å": ["Si -0.41 0.91 1.26", "Si 0.41 -0.90 -1.26", "O -1.11 -0.10 2.33", "O -1.40 2.22 1.23", "O 1.22 0.73 1.44", "O -0.57 0.40 -0.30", "O -1.06 -1.88 -1.34", "O -0.24 -0.15 -2.77", "O 1.16 -1.72 0.18", "O 1.80 0.26 -1.62", "O 1.43 -2.18 -2.21", "O 1.27 0.27 3.51"]}, "Bader_charges_and_volumes_in_HSE06": "Si +3.29 e and 3.0 Å³; Si +3.29 e and 2.8 Å³; the perfect host's O -1.36 e and 12.7 Å³; the perfect host's Zr +2.73 e and 9.8 Å³", "elastic_dipole_eV": {"HSE06": [-17.6, -13.0, 1.0, 0.1, 1.6, 9.0], "DD-r²SCAN": [-19.3, -15.4, 0.1, 1.3, 2.2, 9.2], "r²SCAN": [-17.7, -14.4, 0.6, 0.4, 2.0, 8.6]}, "relaxation_volume_Å3": {"HSE06": -6.8, "DD-r²SCAN": -7.8, "r²SCAN": -7.4}, "relaxation_volume_with_the_Fermi_level_at_the_conduction_band_Å3": {"HSE06": -7.4, "DD-r²SCAN": -7.5, "r²SCAN": -7.3}, "slopes_of_the_formation_energy": {"meV_per_%_of_biaxial_strain": {"(0 0 1)": {"HSE06": 323, "DD-r²SCAN": 356, "r²SCAN": 335}}, "meV_per_%_of_strain_under_uniaxial_stress": {"[1 0 0]": {"HSE06": 134, "DD-r²SCAN": 137, "r²SCAN": 127}}}}, {"charge": 0, "net_spin_μB": 0, "structure_in_HSE06": {"point_group_within_0.1_Å": "1", "in_words": "One Si has 4 O at 1.64 to 1.66 Å, and lies 0.80 Å from a site of Zr, which in the perfect crystal has 7 neighbours at a mean 2.15 Å. One Si has 6 O at 1.76 to 1.89 Å, and lies 0.38 Å from a site of Zr, which in the perfect crystal has 7 neighbours at a mean 2.15 Å. The host's other largest moves are O by 0.71 Å, O by 0.54 Å, O by 0.54 Å and O by 0.44 Å.", "nearest_atoms_Å": ["Si -0.35 0.91 1.23", "Si 0.35 -0.91 -1.23", "O -1.05 -0.10 2.33", "O -1.37 2.21 1.23", "O 1.29 0.78 1.21", "O -0.65 0.38 -0.32", "O -1.11 -1.90 -1.31", "O -0.28 -0.16 -2.75", "O 1.08 -1.73 0.22", "O 1.75 0.25 -1.61", "O 1.39 -2.18 -2.16"]}, "Bader_charges_and_volumes_in_HSE06": "Si +3.29 e and 3.0 Å³; Si +3.29 e and 2.8 Å³", "elastic_dipole_eV": {"HSE06": [-18.2, -16.3, 0.9, 1.1, 3.4, 7.2], "DD-r²SCAN": [-18.6, -19.2, 2.4, 1.3, 3.4, 7.6], "r²SCAN": [-17.2, -18.0, 2.6, 1.1, 3.2, 7.4]}, "relaxation_volume_Å3": {"HSE06": -7.6, "DD-r²SCAN": -6.7, "r²SCAN": -6.6}, "slopes_of_the_formation_energy": {"meV_per_%_of_biaxial_strain": {"(0 0 1)": {"HSE06": 368, "DD-r²SCAN": 414, "r²SCAN": 390}}, "meV_per_%_of_strain_under_uniaxial_stress": {"[1 0 0]": {"HSE06": 136, "DD-r²SCAN": 120, "r²SCAN": 115}}}}], "levels": [{"transition": "(+1/0)", "above_the_valence_band_eV": {"HSE06": 0.92, "DD-r²SCAN": 1.28, "r²SCAN": 0.31}, "growth_of_its_distance_from_the_valence_band_meV_per_GPa": {"HSE06": -5, "DD-r²SCAN": 7, "r²SCAN": 5}, "growth_of_its_distance_from_the_conduction_band_meV_per_GPa": {"HSE06": 2, "DD-r²SCAN": -5, "r²SCAN": -4}}], "agreement_of_the_methods": "Each of the defect's volumes and slopes has 3 methods. Of the 9 that aren't close to zero, they differ on the sign of 2 (the shift of (+1/0) from the valence band and the shift of (+1/0) from the conduction band), and their range is a median 13% of the largest size. They differ on the order of the charges' volumes.", "series_in_HSE06": {"hydrostatic_pressure": {"volume_change_%": [-1.5, 0.0, 1.5], "pressure_GPa": [2.91, 0.0, -3.05], "band_gap_eV": [5.294, 5.296, 5.311], "charge_+1": {"change_in_formation_energy_meV": [-136, 0, 106], "the_same_at_the_conduction_band_meV": [-138, 0, 121], "mean_distance_from_Si_to_its_4_nearest_O_Å": [1.643, 1.644, 1.645], "mean_distance_from_Si_to_its_6_nearest_O_Å": [1.83, 1.836, 1.841]}, "charge_0": {"change_in_formation_energy_meV": [-141, 0, 134], "mean_distance_from_Si_to_its_4_nearest_O_Å": [1.65, 1.65, 1.65], "mean_distance_from_Si_to_its_6_nearest_O_Å": [1.83, 1.834, 1.838]}, "(+1/0)_above_the_valence_band_eV": [0.913, 0.918, 0.947]}, "biaxial_strain_on_(0 0 1)": {"strain_%": [-2.0, -1.0, 0.0, 1.0, 2.0], "stress_GPa": [-8.19, -4.09, 0.0, 3.97, 7.74], "volume_change_per_unit_strain": 1.05, "band_gap_eV": [5.553, 5.396, 5.296, 5.226, 5.17], "rise_of_the_valence_top_beyond_its_mean_slope_meV": [-42, -12, 0, -10, -36], "charge_+1": {"change_in_formation_energy_meV": [-856, -379, 0, 258, 392], "the_same_at_the_conduction_band_meV": [-599, -279, 0, 187, 266], "mean_distance_from_Si_to_its_4_nearest_O_Å": [1.645, 1.645, 1.644, 1.642, 1.639], "mean_distance_from_Si_to_its_6_nearest_O_Å": [1.825, 1.831, 1.836, 1.839, 1.841]}, "charge_0": {"change_in_formation_energy_meV": [-919, -420, 0, 315, 525], "mean_distance_from_Si_to_its_4_nearest_O_Å": [1.651, 1.651, 1.65, 1.647, 1.645], "mean_distance_from_Si_to_its_6_nearest_O_Å": [1.824, 1.83, 1.834, 1.837, 1.84]}, "(+1/0)_above_the_valence_band_eV": [0.855, 0.878, 0.918, 0.976, 1.05]}, "uniaxial_stress_along_[1 0 0]": {"strain_%": [-1.0, 0.0, 1.0], "stress_GPa": [-2.3, 0.0, 2.43], "volume_change_per_unit_strain": 0.47, "band_gap_eV": [5.296, 5.296, 5.285], "charge_+1": {"change_in_formation_energy_meV": [-132, 0, 128], "the_same_at_the_conduction_band_meV": [-132, 0, 117], "mean_distance_from_Si_to_its_4_nearest_O_Å": [1.644, 1.644, 1.644], "mean_distance_from_Si_to_its_6_nearest_O_Å": [1.834, 1.836, 1.838]}, "charge_0": {"change_in_formation_energy_meV": [-133, 0, 136], "mean_distance_from_Si_to_its_4_nearest_O_Å": [1.65, 1.65, 1.65], "mean_distance_from_Si_to_its_6_nearest_O_Å": [1.832, 1.834, 1.836]}, "(+1/0)_above_the_valence_band_eV": [0.917, 0.918, 0.926]}}, "run_times": ["HSE06 relaxation and search for lower states of the perfect supercell, in the DFT code (144 atoms): 37 s on one H200.", "HSE06 relaxation and search for lower states, in the DFT code, 2 runs (144 atoms): 33 to 34 s each on one H100.", "HSE06 relaxations and searches for lower states under strain of the perfect supercell, in the DFT code, 2 runs (144 atoms): 54 to 107 s each on one H100.", "HSE06 relaxations and searches for lower states under strain of the perfect supercell, in the DFT code (144 atoms): 51 s on one H200.", "HSE06 relaxations and searches for lower states under strain, in the DFT code, 2 runs (144 atoms): 200 to 232 s each on one H100.", "DD-r²SCAN relaxation and search for lower states of the perfect supercell, in the DFT code (144 atoms): 49 s on one H200.", "DD-r²SCAN relaxation and search for lower states, in the DFT code, 2 runs (144 atoms): 44 to 45 s each on one H100.", "r²SCAN relaxation and search for lower states of the perfect supercell, in the DFT code (144 atoms): 147 s on 8 vCPUs (AMD EPYC).", "r²SCAN relaxation and search for lower states, in the DFT code, 2 runs (144 atoms): 309 to 391 s each on 8 vCPUs (AMD EPYC 9755)."]}